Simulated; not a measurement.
{"formula": "AuOF", "space_group": "R-3", "property": "elastic stiffness", "method": {"name": "r²SCAN, from the stresses under strains of about 1% with the atoms relaxed, at 0 K", "program": "dft", "known_error": "In our tests of r²SCAN on semiconductors and insulators without moments, the bulk modulus was typically 6% from the measured one (167 crystals), and the shear modulus 4%, mostly too high (57)."}, "notes": ["The constants are the independent ones, in Voigt's notation, with x along a and y in the plane of a and b.", "The first three moduli are a polycrystal's, as Hill's means of Reuss's and Voigt's bounds, and they give the sound speeds and the Debye temperature. The hydrostatic bulk modulus is a single crystal's, in the limit of zero pressure. The minimum conductivity is Cahill's estimate of what vibrations alone would carry in the same solid fully disordered, at high temperature, and isn't the crystal's.", "An elastically stable crystal can still have unstable vibrations.", "The values leave out spin–orbit coupling.", "The remaining notes are on the crystal's structure and ground state.", "In our tests on compounds of Rh, Ir, Pd, Pt or Au with oxygen or a halogen, the gap in r²SCAN was typically 30 to 50% narrower than HSE06's, which may itself be too wide."], "caution": "Some of these results are doubtful; see the notes after them.", "structure": {"cell": {"a": 13.35, "c": 6.239}, "sites": [["Au", "18f", 0.0537, 0.4658, 0.1795], ["O", "18f", 0.0054, 0.5837, 0.1201], ["F", "18f", 0.0725, 0.2136, 0.7899]], "relaxed_in": "r²SCAN", "starting_structure": "a guess, made by putting other elements into another crystal's structure, and relaxing or resizing it with learned potentials"}, "values": {"bulk_modulus_GPa": 39.1, "shear_modulus_GPa": 12.9, "young_modulus_GPa": 35.0, "poisson_ratio": 0.35, "elastically_stable": true, "elastic_constants_GPa": {"C11": 73.7, "C12": 39.7, "C13": 29.3, "C33": 37.8, "C44": 20.6, "C14": -13.8, "C15": -2.9}, "density_g_per_cm3": 7.2, "hydrostatic_bulk_modulus_GPa": 35.8, "bulk_modulus_bounds_GPa": [35.8, 42.4], "shear_modulus_bounds_GPa": [8.4, 17.4], "universal_anisotropy_index": 5.5, "bulk_over_shear_modulus": 3.02, "young_moduli_along_x_y_z_GPa": [24.2, 24.2, 22.7], "linear_compressibilities_along_x_y_z_per_TPa": [3.31, 3.31, 21.3], "longitudinal_sound_speed_km_per_s": 2.8, "transverse_sound_speed_km_per_s": 1.34, "mean_sound_speed_km_per_s": 1.51, "debye_temperature_K": 172, "minimum_lattice_thermal_conductivity_W_per_m_K": 0.45}, "ground_state": {"method": "r²SCAN", "program": "dft", "energy_above_hull_meV_per_atom": 0, "magnetic_order": "none"}, "notes_on_the_results": {"notes": ["The crystal is so anisotropic that its polycrystal's shear modulus, and what follows from that, is only a rough guide."]}, "run_times": {"this_property": ["r²SCAN relaxation in a fixed cell for the elastic constants, 5 runs (18 atoms, 80 k-points): from 9 s (3 steps) to 71 s (5 steps) on 16 vCPUs, summing to 3.0 min."]}}